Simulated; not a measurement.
{"material": "amorphous Si₁₇As₁₁Te₇₂", "family": "chalcogenide glasses", "design": {"Ge": 0, "As": 11, "Sb": 0, "Si": 17, "Ga": 0, "chalcogens": {"Te": 100}}, "nominal_atomic_percent": {"Si": 17, "As": 11, "Te": 72.0}, "method": "One small cell of this glass, which a learned potential quenched from the melt. r²SCAN-D3 in the DFT code relaxed the atoms without spin, in a cell whose volume the potential had set, and HSE06 was run on the result. A gap lies between a cell's highest filled and lowest empty levels at Γ. The gap without tail states leaves about four orbitals per hundred atoms out of each band. The formation energy is from the elements' crystals, with no correction. The quench is many orders of magnitude faster than any real melt's, and the glass has no hydrogen or pores, so a deposited film may be denser or lighter. This composition may crystallise or unmix when it is really melted. In tests r²SCAN-D3 lowered the potential's resting cells by 20 to 75 meV/atom, so the potential's structures are approximate.", "check_against_measurements": "None of these values has been checked against measurements.", "atoms_in_the_cell": {"As": 8, "Si": 14, "Te": 57}, "shows_crystalline_order": false, "formation_energy_ev_per_atom": 0.052, "r2scan_gap_ev": 0.316, "r2scan_gap_without_tail_states_ev": 1.193, "hse06_gap_ev": 0.423, "hse06_gap_without_tail_states_ev": 1.582, "relaxation": {"converged": true, "steps": 13, "energy_change_ev": -1.883, "largest_force_left_ev_per_angstrom": 0.041}, "structure_from_the_learned_potential": {"cubic_cell_side_angstrom": 14.107, "positions_angstrom": {"As": [[1.929, 8.0, 10.121], [7.91, 13.548, 3.456], [3.79, 11.329, 9.794], [13.175, 11.888, 3.294], [10.298, 4.283, 12.56], [8.208, 11.322, 2.366], [1.069, 2.996, 6.733], [0.557, 13.192, 8.337]], "Si": [[0.071, 6.488, 7.38], [5.811, 3.383, 2.976], [0.793, 1.065, 9.738], [3.165, 7.287, 12.068], [6.174, 3.362, 6.169], [1.579, 1.243, 13.352], [8.379, 4.526, 11.125], [5.33, 7.138, 3.708], [6.604, 10.162, 3.747], [1.001, 0.292, 1.343], [12.636, 9.319, 5.533], [13.811, 4.748, 5.745], [7.952, 2.218, 14.061], [9.024, 2.092, 8.307]], "Te": [[8.883, 4.44, 0.67], [1.497, 7.039, 13.945], [10.218, 0.503, 2.764], [0.875, 5.672, 3.661], [8.532, 12.551, 5.801], [3.058, 10.958, 13.537], [13.367, 12.743, 0.597], [9.039, 8.331, 10.369], [13.231, 3.619, 0.389], [7.616, 7.942, 4.433], [5.924, 1.482, 1.296], [10.686, 1.492, 6.452], [6.934, 6.596, 11.425], [9.166, 4.578, 8.714], [8.674, 11.318, 12.48], [1.864, 3.745, 13.568], [0.631, 9.674, 13.803], [3.009, 13.39, 2.492], [3.549, 0.177, 12.17], [3.825, 6.458, 5.641], [10.969, 13.1, 8.706], [6.699, 11.784, 0.278], [9.8, 7.828, 0.382], [11.266, 6.722, 12.421], [1.851, 5.65, 8.987], [0.833, 8.711, 6.371], [13.995, 1.953, 2.904], [5.772, 5.534, 7.401], [4.885, 9.016, 12.685], [7.913, 3.713, 4.347], [12.175, 7.098, 8.765], [12.199, 11.734, 6.024], [0.362, 0.779, 5.489], [1.602, 11.428, 3.863], [6.427, 11.954, 9.92], [3.152, 1.893, 10.023], [12.734, 5.836, 2.056], [3.06, 12.728, 7.674], [6.648, 1.433, 7.724], [4.39, 5.095, 11.984], [10.787, 10.394, 14.099], [0.375, 11.31, 10.217], [4.202, 2.621, 4.766], [3.969, 8.915, 8.753], [9.648, 0.84, 10.421], [11.732, 11.166, 10.55], [9.873, 0.561, 0.005], [12.581, 9.321, 3.016], [13.476, 2.868, 8.721], [6.986, 2.465, 11.682], [11.42, 4.068, 5.326], [5.1, 5.5, 1.791], [7.566, 9.831, 8.564], [13.648, 0.774, 11.92], [5.94, 11.549, 5.76], [4.481, 9.296, 2.706], [10.808, 7.863, 6.468]]}}, "structure_relaxed_by_dft": {"cubic_cell_side_angstrom": 14.107, "positions_angstrom": {"As": [[2.253, 8.182, 9.977], [7.686, 13.68, 3.657], [4.015, 11.209, 9.849], [13.026, 12.058, 3.165], [10.336, 4.352, 12.429], [7.807, 11.626, 2.258], [1.056, 2.954, 6.785], [0.507, 13.157, 8.531]], "Si": [[0.138, 6.568, 7.402], [5.877, 3.468, 3.003], [0.715, 1.091, 9.843], [3.257, 7.322, 11.983], [6.364, 3.306, 6.167], [1.543, 1.308, 13.463], [8.302, 4.555, 11.171], [5.352, 7.11, 3.69], [6.314, 10.266, 3.612], [0.879, 0.232, 1.366], [12.639, 9.403, 5.543], [13.903, 4.763, 5.857], [8.032, 2.111, 14.056], [9.206, 2.055, 8.293]], "Te": [[9.293, 4.173, 0.732], [1.191, 7.116, 13.404], [10.016, 0.541, 2.793], [1.003, 5.49, 3.716], [8.588, 11.964, 5.529], [3.43, 10.991, 13.818], [13.307, 12.65, 0.527], [9.142, 8.444, 10.191], [13.229, 3.656, 0.309], [7.639, 8.131, 4.123], [6.044, 1.496, 1.417], [10.76, 1.555, 6.304], [6.84, 6.637, 11.216], [9.145, 4.547, 8.753], [8.273, 10.761, 12.366], [1.921, 3.762, 13.989], [0.82, 9.859, 13.434], [2.866, 13.401, 2.613], [3.523, 0.331, 12.222], [4.046, 6.443, 5.769], [11.176, 13.035, 8.881], [6.435, 12.225, 0.059], [9.303, 7.598, 0.776], [10.956, 6.882, 12.734], [1.858, 5.775, 9.082], [0.853, 8.764, 6.336], [13.693, 1.763, 2.968], [6.035, 5.496, 7.44], [5.018, 8.893, 12.867], [7.987, 3.894, 4.287], [12.19, 7.151, 8.709], [11.956, 11.704, 6.129], [0.346, 0.744, 5.482], [1.385, 11.206, 3.489], [6.586, 11.954, 9.662], [3.034, 2.022, 10.103], [13.037, 5.878, 2.003], [2.957, 12.569, 7.813], [6.884, 1.294, 7.614], [4.381, 5.093, 11.884], [10.189, 10.163, 0.135], [0.429, 11.227, 10.317], [4.369, 2.538, 4.812], [4.387, 8.905, 8.675], [10.017, 1.003, 10.456], [11.776, 11.266, 10.886], [9.846, 0.305, 0.022], [12.487, 9.446, 2.991], [13.443, 2.875, 8.756], [6.957, 2.498, 11.772], [11.409, 4.295, 5.621], [5.172, 5.512, 1.726], [7.779, 9.865, 8.273], [13.583, 0.964, 12.032], [5.775, 11.63, 5.644], [4.215, 9.155, 2.738], [10.983, 7.608, 6.285]]}}, "run_times": ["a learned potential's quench at 0.5 K/ps in LAMMPS, 4 melts to a run, 4 runs (400 atoms): 6,670 to 6,887 s each on 4 vCPUs (AMD EPYC).", "a learned potential's quench of 6 small cells in LAMMPS (79 atoms): 277 s on 4 vCPUs (AMD EPYC).", "r²SCAN-D3 relaxation, 6 runs (77 to 81 atoms): 116 to 287 s each on 16 vCPUs (AMD EPYC).", "r²SCAN-D3 single point, 6 runs (77 to 81 atoms): 11 to 19 s each on 16 vCPUs (AMD EPYC).", "HSE06 single point, 6 runs (77 to 81 atoms): 26 to 45 s each on 16 vCPUs (AMD EPYC, Intel Xeon)."]}